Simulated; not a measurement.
{"material": "I4₁/a BaAu₂O₄(100) on Pmn2₁ Cu₂HgSiSe₄(110)", "family": "junctions of semiconductors and insulators", "design": {"substrate": "Cu2HgSiSe4", "film": "BaAu2O4", "fit": 1}, "method": "One abrupt interface between two stoichiometric slabs in vacuum, at 0 K, with the film strained to the substrate. Indices are on the axes of each space group's standard setting. Each crystal was relaxed beforehand in r²SCAN+rVV10 in VASP. The learned potential PET-MAD ranked its faces and endings, and with D3 chose the arrangement, and but for magnetic metals and some other magnets set the film's thinning and inner displacements and each slab's far face, which DFT holds as they are. r²SCAN+rVV10 in our DFT code (PAW, 480 eV, dipole correction) relaxed up to 6 Å on each side of the interface, and the same atoms of each slab alone, for up to three pairs of endings. The values are those of the pair with the highest work of separation less the cost of its two cuts, which is the potential's less what the bare slabs gain in DFT. Band edges are those of the unstrained bulk crystals in HSE06, plus any spin–orbit shift from r²SCAN in VASP, lined up by the atoms' potentials in each slab's middle, and followed to the interface along any field there.", "check_against_measurements": {"summary": "The valence offsets were compared with published measurements on 103 pairs, whatever face was measured, and the conduction offsets on 40, many of them derived from measured gaps. They were 0.91 and 0.93 eV off (root mean square). Half of the valence offsets were within 0.38 eV, but 19 missed by over 1 eV, and the worst by 3.9 eV. Sorted afterwards, those with a face that is said to be made neutral by a partly filled plane, or with a warning of a field, did no better than predicting no change, and those with a gap of over 6 eV were about 1.2 eV off. The work and the dipole are unchecked. About a fifth of the library was added after this comparison: most of its magnets, ordered alloys and semimetals, every crystal of over 24 atoms, and those with Pr, Nd or a noble gas.", "properties": {"valence offset": {"bar": "missed, with a mean error in a change of 0.92 eV, against a bar of 0.35 and 1.76 for predicting no change", "least_change_taken_as_resolved": "0.95 eV"}, "conduction offset": {"bar": "missed, with a mean error in a change of 0.70 eV, against a bar of 0.35 and 1.42 for predicting no change", "least_change_taken_as_resolved": "0.95 eV"}}}, "known_limit": "Our DFT code often warns that a k-mesh, which is shifted off Γ, lacks the crystal's symmetry. For 107 bulk crystals with that warning, the HSE06 gaps were within 0.1 eV of VASP's. Its effect on the slabs is untested.", "warnings": ["Spin–orbit coupling may close or invert Cu₂HgSiSe₄'s gap, which these edges don't allow for, so they may be out by a few tenths of an eV.", "Nothing tests how far the two crystals would react in time, or whether this interface could be grown. Other faces, endings or oxygen contents can give very different values."], "caution": "Some of these results are doubtful; see the notes after them.", "substrate": {"formula": "Cu2HgSiSe4", "space_group": "Pmn2_1", "lattice_lengths_A": [8.003, 6.772, 6.574], "face": "(110)", "cells_in_the_ending": 1, "outer_planes_before_relaxing": "HgSe, CuSe at 0.4 Å, CuSe at 1.3 Å, SiSe at 1.8 Å", "on_the_relaxed_bare_face": "each element's outermost atom lies at a depth of 0.0 Å for Se, 0.7 Å for Hg, 1.1 Å for Cu and 1.7 Å for Si", "hse06_gap_eV": 1.04, "r2scan_rvv10_gap_without_spin_orbit_coupling_eV": 0.31, "spin_orbit_coupling_included": true, "bare_ionisation_energy_eV": 5.38, "bare_electron_affinity_eV": 4.34}, "film": {"formula": "BaAu2O4", "space_group": "I4_1/a", "lattice_lengths_A": [6.426, 6.426, 10.284], "face": "(100)", "cells_in_the_ending": 1, "outer_planes_before_relaxing": "AuO₂, O₂ at 0.8 Å, Ba₂Au₂ at 1.7 Å, O₂ at 2.7 Å (the cut goes through a plane of Au₂O₄, and leaves it partly filled, with AuO₂)", "on_the_relaxed_bare_face": "each element's outermost atom lies at a depth of 0.0 Å for O, 0.2 Å for Au and 1.5 Å for Ba", "note": "The lattice lengths are the unstrained crystal's, and the bare levels the strained film's.", "hse06_gap_eV": 3.01, "r2scan_rvv10_gap_without_spin_orbit_coupling_eV": 1.83, "spin_orbit_coupling_included": true, "bare_ionisation_energy_eV": 6.86, "bare_electron_affinity_eV": 3.85}, "fit": "1 cell of BaAu₂O₄(100) on 1 of Cu₂HgSiSe₄(110), with [010] along [001], in 68.9 Å² and 164 atoms; the film is strained by +2.3% and +1.9% in the plane and −2.5% along its normal", "values": {"valence_offset_eV": -1.47, "conduction_offset_eV": 0.49, "work_of_separation_J_per_m2": 1.2, "shortest_distance_across_A": 1.86, "interface_dipole_eV": 0.01, "alignment": "straddling (type I), with the lower conduction edge in Cu₂HgSiSe₄ and the higher valence edge in Cu₂HgSiSe₄"}, "standard_errors": {"work_of_separation_J_per_m2": 0.05, "valence_offset_eV": 0.33, "conduction_offset_eV": 0.33, "interface_dipole_eV": 0.49, "shortest_distance_across_A": 0.01}, "definitions": {"valence_offset_eV": "The film's valence edge less the substrate's.", "conduction_offset_eV": "The film's conduction edge less the substrate's.", "work_of_separation_J_per_m2": "The energy to part the interface into two relaxed slabs, with the film still strained.", "shortest_distance_across_A": "The shortest distance between an atom of the substrate and one of the film.", "interface_dipole_eV": "How far joining raises the film's levels against the substrate's, from where a common vacuum level puts them.", "standard_errors": "Rough allowances for tied endings, a field in a slab, charge in r²SCAN's bands or a semimetal's gap on the k-mesh. They aren't statistical, and leave out the method's own error."}, "search": ["the learned potential PET-MAD, with D3's dispersion, relaxed 96 placings of 3 pairs of endings, and has a work of separation of 1.22 J/m² for this one", "Cu₂HgSiSe₄ ends, before relaxing and in one cell of its face, in HgSe, CuSe at 0.4 Å, CuSe at 1.3 Å, SiSe at 1.8 Å", "BaAu₂O₄ ends, before relaxing and in one cell of its face, in AuO₂, O₂ at 0.8 Å, Ba₂Au₂ at 1.7 Å, O₂ at 2.7 Å (the cut goes through a plane of Au₂O₄, and leaves it partly filled, with AuO₂)"], "other_endings": ["in the same DFT with BaAu₂O₄ ending in another arrangement of the same planes, which ranks 0.01 J/m² behind: valence offset −1.25 eV, conduction offset +0.72 eV, dipole +0.17 eV and work of separation 1.30 J/m², with a bare ionisation energy of 6.79 eV for BaAu₂O₄ and O–Se nearest across (its joined cell's furthest atom, of Hg, moved 1.49 Å; less sure, for a field in a slab, next to no gap in the joined cell, states deep in a bare slab's gap and a rearranged joined cell)", "in the same DFT with BaAu₂O₄ ending in O, AuO₂ at 0.7 Å, O at 1.3 Å, Ba₂Au₂ at 2.3 Å (the cut goes through a plane of O₂, and leaves it partly filled, with O), which ranks 0.03 J/m² behind: valence offset −0.83 eV, conduction offset +1.13 eV, dipole +0.98 eV and work of separation 1.21 J/m², with a bare ionisation energy of 7.19 eV for BaAu₂O₄ and O–Cu nearest across (its joined cell's furthest atom, of Cu, moved 1.42 Å; less sure, for a field in a slab, next to no gap in the joined cell, states deep in a bare slab's gap, a rearranged joined cell, a rearranged bare slab and the start of a reaction or of mixing)", "another pair of endings ties with the first, in this ranking or in the potential's alone, so its values could have come first"], "bonding": "shortest distance across 1.86 Å (O–Cu, the film's atom first); contacts within 1.17 times their covalent radii and 0.7 Å of both atoms' shortest: O–Cu 2.9 per nm² at 1.86–1.95 Å, O–Hg 1.5 per nm² at 2.03 Å, Au–Se 2.9 per nm² at 2.50–2.73 Å, Au–Cu 1.5 per nm² at 2.79 Å, Ba–Se 1.5 per nm² at 3.31 Å", "structure": {"cell_A": [[6.574, 0.0, 0.0], [0.0, 10.484, 0.0], [0.0, 0.0, 57.6]], "symbols": "Hg Se Cu Se Cu Se Si Se Se Si Se Cu Se Cu Se Hg Hg Se Cu Se Cu Se Si Se Se Si Se Cu Se Cu Se Hg Hg Se Cu Se Cu Se Si Se Se Si Se Cu Se Cu Se Hg Hg Se Cu Se Cu Se Si Se Se Si Se Cu Se Cu Se Hg Hg Se Cu Se Cu Se Si Se Se Si Se Cu Se Cu Se Hg O Au O O O Ba Ba Au Au O O O O Au Au O O O O Ba Ba Au Au O O O O Au Au O O O O Ba Ba Au Au O O O O Au Au O O O O Ba Ba Au Au O O O O Au Au O O O O Ba Ba Au Au O O O O Au Au O O O O Ba Ba Au Au O O O Au O", "substrate_atoms": 80, "positions_from_the_learned_potential_A": [[6.31, 10.17, 7.32], [3.85, 9.75, 6.66], [3.16, 1.23, 7.75], [0.99, 1.95, 7.18], [6.24, 6.21, 8.56], [4.08, 6.26, 7.77], [3.35, 8.3, 8.37], [1.03, 8.16, 8.45], [4.4, 2.77, 9.0], [0.1, 2.55, 9.19], [1.03, 4.6, 9.55], [3.46, 4.91, 9.6], [4.19, 9.03, 10.4], [0.02, 9.26, 10.33], [0.64, 1.05, 10.86], [3.31, 1.07, 10.8], [6.56, 5.49, 11.85], [3.91, 5.48, 11.86], [3.29, 7.77, 12.25], [0.91, 8.0, 12.27], [0.01, 1.87, 13.02], [4.2, 1.94, 13.24], [3.34, 4.05, 13.56], [1.05, 3.91, 13.73], [4.33, 8.8, 14.13], [0.05, 8.66, 14.3], [0.91, 0.29, 14.62], [3.29, 0.35, 14.84], [4.2, 4.71, 15.59], [0.01, 4.94, 15.61], [0.62, 7.23, 16.0], [3.28, 7.22, 16.01], [6.56, 1.12, 17.02], [3.91, 1.11, 17.03], [3.29, 3.39, 17.42], [0.91, 3.63, 17.44], [0.01, 7.98, 18.19], [4.2, 8.05, 18.41], [3.34, 10.15, 18.73], [1.05, 10.01, 18.9], [4.33, 4.43, 19.3], [0.05, 4.29, 19.47], [0.91, 6.4, 19.79], [3.29, 6.46, 20.01], [4.2, 0.33, 20.76], [0.01, 0.57, 20.78], [0.62, 2.85, 21.17], [3.28, 2.84, 21.18], [6.56, 7.23, 22.19], [3.91, 7.22, 22.2], [3.29, 9.5, 22.59], [0.91, 9.74, 22.61], [0.01, 3.61, 23.36], [4.2, 3.67, 23.58], [3.34, 5.78, 23.9], [1.05, 5.64, 24.07], [4.33, 0.06, 24.47], [0.05, 10.4, 24.64], [0.91, 2.02, 24.96], [3.29, 2.09, 25.18], [4.2, 6.44, 25.93], [0.01, 6.68, 25.95], [0.57, 8.98, 26.33], [3.19, 8.92, 26.28], [6.54, 3.09, 27.35], [3.89, 2.78, 27.44], [3.32, 5.1, 27.77], [0.94, 5.53, 27.81], [6.43, 9.73, 29.92], [4.25, 9.64, 28.76], [3.3, 1.19, 29.05], [1.04, 0.95, 28.68], [4.3, 6.12, 29.67], [6.53, 6.06, 29.85], [0.9, 7.88, 30.98], [3.41, 8.2, 30.53], [3.68, 1.86, 31.18], [0.48, 1.73, 30.73], [0.6, 4.25, 31.09], [2.53, 5.34, 32.1], [2.68, 3.45, 50.94], [1.63, 5.1, 50.76], [0.97, 6.93, 50.68], [6.48, 4.21, 50.35], [3.14, 0.79, 49.97], [1.77, 9.26, 49.52], [5.24, 6.42, 49.44], [0.11, 2.56, 49.29], [3.43, 2.59, 49.32], [0.22, 0.75, 48.48], [3.66, 4.46, 48.47], [6.05, 8.66, 48.01], [2.86, 7.05, 48.01], [5.08, 10.43, 47.85], [1.93, 5.27, 47.83], [4.24, 1.77, 47.66], [1.01, 3.49, 47.65], [3.35, 9.6, 47.26], [0.16, 6.08, 47.25], [5.17, 3.9, 46.28], [1.9, 1.28, 46.32], [3.52, 7.85, 46.3], [0.24, 7.85, 46.31], [3.65, 6.06, 45.37], [0.36, 9.63, 45.36], [2.87, 3.45, 44.87], [6.16, 1.76, 44.87], [1.91, 5.23, 44.74], [5.2, 10.47, 44.74], [0.96, 7.01, 44.61], [4.25, 8.69, 44.61], [0.18, 4.38, 44.12], [3.47, 0.83, 44.11], [1.92, 9.15, 43.17], [5.2, 6.55, 43.17], [0.28, 2.61, 43.17], [3.56, 2.61, 43.17], [0.36, 0.82, 42.23], [3.65, 4.39, 42.23], [6.16, 8.69, 41.74], [2.87, 7.01, 41.74], [5.2, 10.47, 41.61], [1.92, 5.23, 41.61], [4.25, 1.77, 41.48], [0.96, 3.45, 41.48], [3.47, 9.63, 40.98], [0.18, 6.07, 40.98], [5.2, 3.91, 40.04], [1.92, 1.31, 40.04], [3.56, 7.85, 40.04], [0.27, 7.85, 40.04], [3.65, 6.06, 39.1], [0.36, 9.63, 39.09], [2.87, 3.45, 38.61], [6.16, 1.76, 38.6], [1.91, 5.23, 38.48], [5.2, 10.47, 38.47], [0.96, 7.01, 38.35], [4.25, 8.69, 38.34], [0.18, 4.38, 37.85], [3.47, 0.83, 37.85], [1.94, 9.1, 36.98], [5.25, 6.53, 36.89], [0.32, 2.61, 36.92], [3.59, 2.61, 36.92], [0.41, 0.81, 36.02], [3.71, 4.38, 35.96], [6.2, 8.65, 35.47], [2.96, 7.01, 35.5], [5.25, 10.46, 35.41], [2.0, 5.24, 35.3], [4.34, 1.77, 35.24], [1.06, 3.44, 35.21], [3.48, 9.67, 34.85], [0.32, 6.05, 34.5], [5.39, 3.92, 33.85], [1.94, 1.13, 33.91], [3.66, 7.95, 33.86], [0.26, 7.91, 33.64], [4.11, 6.16, 33.06], [0.25, 9.77, 33.02], [6.4, 1.8, 32.47], [5.21, 0.2, 32.25], [4.02, 9.03, 32.17]], "relaxed_positions_A": [[6.31, 10.17, 7.32], [3.85, 9.75, 6.66], [3.16, 1.23, 7.75], [0.99, 1.95, 7.18], [6.24, 6.21, 8.56], [4.08, 6.26, 7.77], [3.35, 8.3, 8.37], [1.03, 8.16, 8.45], [4.4, 2.77, 9.0], [0.1, 2.55, 9.19], [1.03, 4.6, 9.55], [3.46, 4.91, 9.6], [4.19, 9.03, 10.4], [0.02, 9.26, 10.33], [0.64, 1.05, 10.86], [3.31, 1.07, 10.8], [6.56, 5.49, 11.85], [3.91, 5.48, 11.86], [3.29, 7.77, 12.25], [0.91, 8.0, 12.27], [0.01, 1.87, 13.02], [4.2, 1.94, 13.24], [3.34, 4.05, 13.56], [1.05, 3.91, 13.73], [4.33, 8.8, 14.13], [0.05, 8.66, 14.3], [0.91, 0.29, 14.62], [3.29, 0.35, 14.84], [4.2, 4.71, 15.59], [0.01, 4.94, 15.61], [0.62, 7.23, 16.0], [3.28, 7.22, 16.01], [6.56, 1.12, 17.02], [3.91, 1.11, 17.03], [3.29, 3.39, 17.42], [0.91, 3.63, 17.44], [0.01, 7.98, 18.19], [4.2, 8.05, 18.41], [3.34, 10.15, 18.73], [1.05, 10.01, 18.9], [4.33, 4.43, 19.3], [0.05, 4.29, 19.47], [0.91, 6.4, 19.79], [3.29, 6.46, 20.01], [4.2, 0.33, 20.76], [0.01, 0.57, 20.78], [0.62, 2.85, 21.17], [3.28, 2.84, 21.18], [6.56, 7.23, 22.19], [3.91, 7.22, 22.2], [3.29, 9.5, 22.59], [0.91, 9.74, 22.61], [0.01, 3.61, 23.36], [4.2, 3.67, 23.58], [3.34, 5.78, 23.9], [1.05, 5.64, 24.07], [4.33, 0.06, 24.47], [0.05, 10.4, 24.64], [0.91, 2.02, 24.96], [3.29, 2.09, 25.18], [4.2, 6.44, 25.93], [0.01, 6.68, 25.95], [0.57, 8.97, 26.33], [3.18, 8.92, 26.27], [6.54, 3.09, 27.33], [3.9, 2.77, 27.45], [3.32, 5.1, 27.76], [0.95, 5.53, 27.79], [6.41, 9.75, 29.91], [4.23, 9.6, 28.81], [3.3, 1.18, 29.05], [1.05, 0.95, 28.68], [4.31, 6.14, 29.65], [6.54, 6.02, 29.85], [0.89, 7.88, 30.97], [3.27, 8.18, 30.57], [3.63, 1.82, 31.22], [0.48, 1.68, 30.75], [0.63, 4.23, 31.09], [2.58, 5.34, 32.04], [2.67, 3.45, 50.92], [1.63, 5.1, 50.74], [0.96, 6.93, 50.65], [6.48, 4.21, 50.33], [3.14, 0.79, 49.95], [1.77, 9.26, 49.5], [5.24, 6.42, 49.42], [0.1, 2.56, 49.27], [3.42, 2.59, 49.3], [0.21, 0.75, 48.46], [3.65, 4.46, 48.45], [6.04, 8.66, 47.99], [2.86, 7.05, 47.99], [5.07, 10.43, 47.83], [1.93, 5.27, 47.81], [4.23, 1.77, 47.63], [1.0, 3.49, 47.63], [3.34, 9.6, 47.24], [0.15, 6.08, 47.22], [5.17, 3.9, 46.25], [1.89, 1.28, 46.3], [3.52, 7.85, 46.28], [0.23, 7.85, 46.29], [3.64, 6.06, 45.34], [0.35, 9.63, 45.34], [2.86, 3.45, 44.85], [6.15, 1.76, 44.84], [1.91, 5.23, 44.72], [5.19, 10.47, 44.71], [0.95, 7.01, 44.59], [4.24, 8.69, 44.59], [0.18, 4.38, 44.09], [3.46, 0.83, 44.09], [1.91, 9.15, 43.15], [5.2, 6.55, 43.15], [0.27, 2.61, 43.15], [3.55, 2.61, 43.15], [0.35, 0.82, 42.21], [3.64, 4.39, 42.2], [6.15, 8.69, 41.71], [2.86, 7.01, 41.71], [5.19, 10.47, 41.58], [1.91, 5.23, 41.58], [4.24, 1.76, 41.45], [0.96, 3.45, 41.45], [3.46, 9.63, 40.96], [0.17, 6.07, 40.96], [5.2, 3.91, 40.02], [1.91, 1.31, 40.02], [3.56, 7.85, 40.02], [0.26, 7.85, 40.02], [3.64, 6.06, 39.08], [0.35, 9.63, 39.07], [2.86, 3.45, 38.58], [6.15, 1.76, 38.58], [1.91, 5.23, 38.45], [5.19, 10.47, 38.45], [0.95, 7.01, 38.32], [4.24, 8.69, 38.32], [0.18, 4.38, 37.83], [3.46, 0.83, 37.83], [1.93, 9.11, 36.95], [5.25, 6.54, 36.87], [0.3, 2.61, 36.91], [3.58, 2.61, 36.9], [0.4, 0.81, 36.01], [3.7, 4.38, 35.96], [6.2, 8.66, 35.47], [2.94, 7.01, 35.48], [5.25, 10.47, 35.38], [2.0, 5.24, 35.29], [4.33, 1.78, 35.24], [1.04, 3.45, 35.2], [3.48, 9.68, 34.81], [0.32, 6.06, 34.51], [5.38, 3.93, 33.84], [1.92, 1.15, 33.92], [3.67, 7.94, 33.84], [0.28, 7.92, 33.63], [4.13, 6.16, 33.07], [0.29, 9.77, 33.01], [6.37, 1.81, 32.48], [5.22, 0.19, 32.26], [4.11, 8.95, 32.15]], "largest_force_eV_per_A": 0.014}, "notes_on_the_results": {"warnings": ["The slab of BaAu₂O₄ carries a field, by which its levels are put 0.39 eV lower at the interface than in its middle. The values are less sure for that.", "Alone, the slab of BaAu₂O₄ has states deep in its gap, as a face that isn't fully reconstructed does. Its bare levels, the dipole and the work may therefore be far from a real surface's, and so may the line-up where the crystals hardly bond.", "The joined cell has next to no gap in r²SCAN, so the offsets depend on how the states there are filled.", "The joined cell has rearranged, moving an atom of Cu in Cu₂HgSiSe₄ by 1.4 Å, and another search could end elsewhere.", "The crystals have begun to react or mix, and the values include that. These atoms have lost at least half of their shortest bonds to their own crystal, and are bonded to the other: 1 Se of Cu₂HgSiSe₄ (from Cu to Au)."]}, "run_times": ["structure search with the learned potential PET-MAD and D3 (164 atoms): 498 s on 16 vCPUs (Intel Xeon).", "r²SCAN+rVV10 potentials and edges of a bulk crystal in our DFT code, 2 runs (14 to 16 atoms): 7 to 11 s each on 16 vCPUs (AMD EPYC).", "HSE06 band edges of a bulk crystal in our DFT code, 2 runs (14 to 16 atoms): 12 to 18 s each on 16 vCPUs (AMD EPYC, Intel Xeon).", "r²SCAN+rVV10 relaxation of a slab in our DFT code, 7 runs (80 to 164 atoms): 132 to 2,218 s each on 16 vCPUs (AMD EPYC, Intel Xeon).", "r²SCAN+rVV10 single point of a slab in our DFT code, 7 runs (80 to 164 atoms): 50 to 657 s each on 16 vCPUs (AMD EPYC, Intel Xeon)."]}